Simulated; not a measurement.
{"series": "Bi clusters on bare GaAs(110)", "what_changes": "the number of atoms", "about": "These values are gathered from the members' own records, and the series may have further members that aren't given here. A pair of members is compared in the methods that have both. The methods disagree on it if two put it in opposite orders, each by more than any stated margin, and it's otherwise too close to tell if one is within that margin. Signs are counted likewise. A percentage is null where the mean size is within the margin. Agreement between methods doesn't show that they're right.", "quantities": [{"quantity": "heaped less flat, for the whole cluster (positive if flat is lower), in eV", "methods_and_checks": ["Slab DFT in our DFT code, on the lowest flat and heaped clusters that a search with learned potentials and DFT found. Each semilocal method relaxed those, and any hybrid's or VASP's values are single points. A positive binding is a gain. One that breaks or much stretches a bond of the slab counts as reacted, and is used only where no other was found, or where most clusters react. A cluster is heaped if an atom sits on top of others, or stands over 1.2 Å above one and clearly further from the slab, so an upright one counts. Any other is called flat, and can be tilted, puckered or even three-dimensional. Either may be a saddle. This method missed our own marks against measurements. In r²SCAN+rVV10, dimers' binding on metals had a median error of 47% (0.09 eV; always guessing the measured median gives 34%), too strong in 6 of 14, with the right sign in 10 of 11 changes over 0.1 eV. Lone atoms' binding, nearly all on metals, had a median error of 26% (0.53 eV; always guessing the measured median gives 15%), too strong in 21 of 26, with the right sign in 48 of 62 changes over 0.1 eV. Whether the flat cluster of six is the lower gave the observed wetting in 50 of 59 pairs, and wrongly said 'wets' in 9 and 'does not wet' in 0, while guessing that metals alone are wetted gets 50. No nitride, silica or passivated face was among these. The search can miss a form's lowest cluster, and the slab, its mesh or a sheet's cell can be too small. A search of twice the effort from another seed, on 25 random pairs whose surface mostly stays intact, ended over 0.1 eV lower for 8 of 129 structures and as much higher for 1 (by at most 1.2 eV, or 11% of that one's binding against free atoms). It found 6 forms that the first hadn't, and missed 3. With a denser mesh (and a metal one layer thicker) or a wider sheet, the binding per atom of 12 clusters of four against free atoms moved by at most 0.09 eV (2%). Heaped less flat moved by at most 0.11 eV (10% of its mean size), but for one case whose new search missed the lowest heap, by 2.0 eV."], "members": [{"member": "2 atoms", "r²SCAN+rVV10": 0.96, "PBEsol": 1.18, "rev-vdW-DF2": 1.07, "HSE06+D3(BJ)": 1.1}, {"member": "3 atoms", "r²SCAN+rVV10": 0.75, "rev-vdW-DF2": 0.65}, {"member": "4 atoms", "r²SCAN+rVV10": 0.76, "PBEsol": 0.64, "rev-vdW-DF2": 0.64, "HSE06+D3(BJ)": 0.82, "r²SCAN+rVV10 in VASP": 0.76}, {"member": "5 atoms", "note": "Its flat form's atoms differ in height by 1.0 Å, so that form isn't a level layer.", "r²SCAN+rVV10": -0.07, "PBEsol": -0.16, "rev-vdW-DF2": -0.17}, {"member": "6 atoms", "r²SCAN+rVV10": -0.35, "PBEsol": -0.33, "rev-vdW-DF2": -0.29, "HSE06+D3(BJ)": -0.33}], "agreement": {"margin": 0.05, "all methods": {"on_each_member's_sign": {"agree": 5, "disagree": 0}, "on_each_pair's_order": {"agree": 9, "disagree": 0, "too_close_to_tell": 1}}, "rev-vdW-DF2 against r²SCAN+rVV10": {"on_each_member's_sign": {"agree": 5, "disagree": 0}, "on_each_pair's_order": {"agree": 9, "disagree": 0, "too_close_to_tell": 1}, "mean_difference": -0.03, "mean_absolute_difference_as_percent_of_the_mean_size": 17.0, "mean_absolute_difference_in_changes_between_members_as_percent_of_their_mean_size": 18.0}, "PBEsol against r²SCAN+rVV10": {"on_each_member's_sign": {"agree": 4, "disagree": 0}, "on_each_pair's_order": {"agree": 6, "disagree": 0}, "mean_difference": 0.0075, "mean_absolute_difference_as_percent_of_the_mean_size": 21.0, "mean_absolute_difference_in_changes_between_members_as_percent_of_their_mean_size": 23.7}, "HSE06+D3(BJ) against r²SCAN+rVV10": {"on_each_member's_sign": {"agree": 3, "disagree": 0}, "on_each_pair's_order": {"agree": 3, "disagree": 0}, "mean_difference": 0.0733, "mean_absolute_difference_as_percent_of_the_mean_size": 10.6, "mean_absolute_difference_in_changes_between_members_as_percent_of_their_mean_size": 9.2}}}, {"quantity": "binding of the last atom, against a lone adatom, in eV", "methods_and_checks": ["Slab DFT in our DFT code, on the lowest flat and heaped clusters that a search with learned potentials and DFT found. Each semilocal method relaxed those, and any hybrid's or VASP's values are single points. A positive binding is a gain. One that breaks or much stretches a bond of the slab counts as reacted, and is used only where no other was found, or where most clusters react. A cluster is heaped if an atom sits on top of others, or stands over 1.2 Å above one and clearly further from the slab, so an upright one counts. Any other is called flat, and can be tilted, puckered or even three-dimensional. Either may be a saddle. This method missed our own marks against measurements. In r²SCAN+rVV10, dimers' binding on metals had a median error of 47% (0.09 eV; always guessing the measured median gives 34%), too strong in 6 of 14, with the right sign in 10 of 11 changes over 0.1 eV. Lone atoms' binding, nearly all on metals, had a median error of 26% (0.53 eV; always guessing the measured median gives 15%), too strong in 21 of 26, with the right sign in 48 of 62 changes over 0.1 eV. Whether the flat cluster of six is the lower gave the observed wetting in 50 of 59 pairs, and wrongly said 'wets' in 9 and 'does not wet' in 0, while guessing that metals alone are wetted gets 50. No nitride, silica or passivated face was among these. The search can miss a form's lowest cluster, and the slab, its mesh or a sheet's cell can be too small. A search of twice the effort from another seed, on 25 random pairs whose surface mostly stays intact, ended over 0.1 eV lower for 8 of 129 structures and as much higher for 1 (by at most 1.2 eV, or 11% of that one's binding against free atoms). It found 6 forms that the first hadn't, and missed 3. With a denser mesh (and a metal one layer thicker) or a wider sheet, the binding per atom of 12 clusters of four against free atoms moved by at most 0.09 eV (2%). Heaped less flat moved by at most 0.11 eV (10% of its mean size), but for one case whose new search missed the lowest heap, by 2.0 eV."], "members": [{"member": "2 atoms", "r²SCAN+rVV10": 0.62, "PBEsol": 0.66, "rev-vdW-DF2": 0.59, "HSE06+D3(BJ)": 0.68}, {"member": "3 atoms", "r²SCAN+rVV10": 0.93, "PBEsol": 0.74, "rev-vdW-DF2": 0.74}, {"member": "4 atoms", "r²SCAN+rVV10": 1.64, "PBEsol": 1.69, "rev-vdW-DF2": 1.67}, {"member": "5 atoms", "note": "Its flat form's atoms differ in height by 1.0 Å, so that form isn't a level layer.", "r²SCAN+rVV10": 0.41, "PBEsol": 0.37, "rev-vdW-DF2": 0.35}, {"member": "6 atoms", "r²SCAN+rVV10": 1.3, "PBEsol": 1.22, "rev-vdW-DF2": 1.14}], "agreement": {"margin": 0.05, "all methods": {"on_each_member's_sign": {"agree": 5, "disagree": 0}, "on_each_pair's_order": {"agree": 10, "disagree": 0}}, "PBEsol against r²SCAN+rVV10": {"on_each_member's_sign": {"agree": 5, "disagree": 0}, "on_each_pair's_order": {"agree": 10, "disagree": 0}, "mean_difference": -0.044, "mean_absolute_difference_as_percent_of_the_mean_size": 8.2, "mean_absolute_difference_in_changes_between_members_as_percent_of_their_mean_size": 19.1}, "rev-vdW-DF2 against r²SCAN+rVV10": {"on_each_member's_sign": {"agree": 5, "disagree": 0}, "on_each_pair's_order": {"agree": 10, "disagree": 0}, "mean_difference": -0.082, "mean_absolute_difference_as_percent_of_the_mean_size": 9.6, "mean_absolute_difference_in_changes_between_members_as_percent_of_their_mean_size": 18.2}}}]}